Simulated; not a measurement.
{"formula": "BaPdF5", "space_group": "P-1", "property": "magnetic ground state among collinear orders", "method": {"name": "r²SCAN", "program": "dft", "known_error": "On insulators without a U in our tests, it told rightly whether a magnet has a net moment or is an antiferromagnet in 124 of 135, missed measured ordered moments by 0.4 μB on average, and gave an order to 9 of 22 that really have none. Its competing phases and elements may have used any of our builds. Put on one zero, their energies agreed within 0.13 meV per atom in nine of ten, but about one magnetic run in fifty ended in another state."}, "notes": ["In our tests on compounds of Rh, Ir, Pd, Pt or Au with oxygen or a halogen, the gap in r²SCAN was typically 30 to 50% narrower than HSE06's, which may itself be too wide."], "structure": {"cell": {"a": 4.837, "b": 5.243, "c": 9.15, "alpha": 94.94, "beta": 102, "gamma": 111.59}, "sites": [["Ba", "2i", 0.1953, 0.5022, 0.768], ["Pd", "1a", 0, 0, 0], ["Pd", "1f", 0.5, 0, 0.5], ["F", "2i", 0.1046, 0.7894, 0.5312], ["F", "2i", 0.2177, 0.4066, 0.0708], ["F", "2i", 0.2796, 0.0325, 0.8686], ["F", "2i", 0.3103, 0.0671, 0.3072], ["F", "2i", 0.4512, 0.6567, 0.3832]], "relaxed_in": "r²SCAN", "starting_structure": "a guess, made by putting other elements into another crystal's structure, and relaxing or resizing it with learned potentials"}, "values": {"magnetic_order": "none", "kind_of_order_is_decided_in_this_method": true, "net_moment_μB_per_formula_unit": 0.0}, "ground_state": {"method": "r²SCAN", "program": "dft", "energy_above_hull_meV_per_atom": 2}, "notes_on_the_results": {"notes": ["An estimate puts this formula's other structure higher. It rests on a stored DFT result in the DFT code's r²SCAN+rVV10, shifted by a fit to the scale of the DFT code's r²SCAN. Only the shift depends on a structure that a learned potential relaxed.", "No moments survive from a start with parallel spins."]}}